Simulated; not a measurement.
{"property": "nucleation of a metal on a surface: a small cluster, flat against heaped", "metal": "Cu", "atoms": 4, "substrate": "Ag(111)", "series": ["Cu clusters on Ag(111), by the number of atoms", "Clusters of 4 atoms on Ag(111), by the metal", "Clusters of 4 Cu atoms, by the substrate"], "slab": "The slab was cut from the bulk crystal, and its lowest 32 atoms are held. Its cell has 64 atoms.", "method": "Plane-wave PAW DFT, with a dipole correction, a 3×3 k-mesh and 0.15 eV of Gaussian smearing, from which the energies are extrapolated to none. r²SCAN+rVV10 (cutoff 450 eV) chose the structures. RPBE (420 eV) and PBEsol (420 eV) relaxed those again wherever they give a value, with no wider search. Each of these has its own lattice constant. In the DFT code each final energy had a search for lower electronic states with collinear spins, which doesn't try every magnetic order. There is no spin–orbit, zero-point or thermal term, and no vibrations were calculated. The free atom is in each method's lowest state, which needn't be the real atom's.", "search": "The learned potentials PET-MAD-S v1.6.0 and PET-OMat-S v1.0.0 (with D3) relaxed 200 random, grown and altered starts, and any that split or came within 4.3 Å of its periodic image was dropped. r²SCAN+rVV10 at 450 eV on a 2×2 k-mesh shifted off Γ began to relax 14 of their low structures, and went on with 5, of which 3 had the full settings. A potential also chose some of the relaxations' steps, but every structure here ends on DFT's own forces (at most 0.06 eV/Å, or 0.08 in the other relaxed methods).", "definitions": "A cluster is heaped if an atom sits on top of others, or stands over 1.2 Å above one and clearly further from the slab, so an upright one counts. Any other is called flat, and can be tilted, puckered or even three-dimensional. Either may be a saddle. One under which a bond of the slab has parted counts apart, as reacted. Reactions, alloying and defects weren't searched for. But for their difference, the energies are of the lower of flat and heaped, and a positive binding is a gain.", "known_errors": "This method missed our own marks against measurements. In r²SCAN+rVV10, dimers' binding on metals had a median error of 47% (0.09 eV; always guessing the measured median gives 34%), too strong in 6 of 14, with the right sign in 10 of 11 changes over 0.1 eV. Lone atoms' binding, nearly all on metals, had a median error of 26% (0.53 eV; always guessing the measured median gives 15%), too strong in 21 of 26, with the right sign in 48 of 62 changes over 0.1 eV. Whether the flat cluster of six is the lower gave the observed wetting in 50 of 59 pairs, and wrongly said 'wets' in 9 and 'does not wet' in 0, while guessing that metals alone are wetted gets 50. No nitride, silica or passivated face was among these. A search of twice the effort from another seed, on 25 random pairs of this sort, ended over 0.1 eV lower for 8 of 129 structures and as much higher for 1 (by at most 1.2 eV, or 11% of that one's binding against free atoms). It found 6 forms that the first hadn't, and missed 3. With a denser mesh (and a metal one layer thicker) or a wider sheet, the binding per atom of 12 clusters of four against free atoms moved by at most 0.09 eV (2%). Heaped less flat moved by at most 0.11 eV (10% of its mean size), but for one case whose new search missed the lowest heap, by 2.0 eV.", "energies_eV": {"heaped less flat, for the whole cluster (positive if flat is lower)": {"r²SCAN+rVV10": 0.46, "RPBE": 0.18, "PBEsol": 0.44}, "binding per atom, against lone adatoms": {"r²SCAN+rVV10": 0.4, "RPBE": 0.31, "PBEsol": 0.39}, "binding of the last atom, against a lone adatom": {"r²SCAN+rVV10": 0.74, "RPBE": 0.57, "PBEsol": 0.7}, "energy per atom over the bulk metal": {"r²SCAN+rVV10": 0.98, "RPBE": 0.78, "PBEsol": 0.93}, "binding per atom, against free atoms": {"r²SCAN+rVV10": 3.16, "RPBE": 2.26, "PBEsol": 3.14}, "binding against two clusters, of 2 and 2 atoms": {"r²SCAN+rVV10": 1.1, "RPBE": 0.85, "PBEsol": 1.0}}, "agreement_on_the_sign": {"heaped less flat, for the whole cluster (positive if flat is lower)": "all 3 methods agree", "binding per atom, against lone adatoms": "all 3 methods agree"}, "structures_in_r²SCAN+rVV10": {"surface_cell_ang": [[11.53, 0.0], [5.77, 9.99]], "flat": {"shape": "planar", "raised_atoms": 0, "distances_between_neighbours_ang": [2.41, 2.44, 2.44, 2.45, 2.45], "each_atom's_nearest_in_the_slab_ang": ["Ag 2.59, Ag 2.62, Ag 2.66", "Ag 2.51, Ag 2.65, Ag 2.65", "Ag 2.54, Ag 2.54, Ag 2.72", "Ag 2.59, Ag 2.62, Ag 2.66"], "heights_over_the_clean_slab's_highest_atom_but_H_ang": [1.93, 1.93, 1.94, 1.93], "largest_move_of_a_slab_atom_but_H_ang": 0.21, "bader_charge_e": 0.13, "atoms'_Hirshfeld_moments_muB": [0.0, 0.0, 0.0, 0.0], "moment_of_the_cell_muB": 0.0, "work_function_eV": 4.35, "binding_within_the_cluster_lifted_off_and_frozen_eV": 6.56, "binding_of_that_frozen_cluster_to_the_slab_eV": 6.07, "distance_to_its_periodic_image_ang": 8.1, "atoms_from_its_middle_ang": ["Cu 0.60 1.04 0.00", "Cu -1.84 1.07 0.00", "Cu 1.84 -1.07 0.01", "Cu -0.60 -1.04 0.00"], "nearest_slab_atoms_ang": ["Ag -0.72 0.41 -2.14", "Ag 0.70 -2.18 -1.97", "Ag 2.24 0.48 -1.97", "Ag -2.17 2.92 -1.86", "Ag -3.61 0.41 -1.86", "Ag 0.72 2.94 -1.87", "Ag -2.19 -2.09 -1.87", "Ag 3.57 -2.07 -1.84"]}, "heaped": {"shape": "three-dimensional", "raised_atoms": 1, "distances_between_neighbours_ang": [2.35, 2.35, 2.35, 2.47, 2.47, 2.47], "each_atom's_nearest_in_the_slab_ang": ["Ag 2.57, Ag 2.61, Ag 2.62", "Ag 2.57, Ag 2.61, Ag 2.62", "Ag 2.57, Ag 2.61, Ag 2.61", "Ag 4.01"], "heights_over_the_clean_slab's_highest_atom_but_H_ang": [1.93, 1.93, 1.93, 3.8], "largest_move_of_a_slab_atom_but_H_ang": 0.21, "bader_charge_e": 0.14, "atoms'_Hirshfeld_moments_muB": [0.0, 0.0, 0.0, 0.0], "moment_of_the_cell_muB": 0.0, "work_function_eV": 4.2, "binding_within_the_cluster_lifted_off_and_frozen_eV": 6.01, "binding_of_that_frozen_cluster_to_the_slab_eV": 6.16, "distance_to_its_periodic_image_ang": 9.1, "atoms_from_its_middle_ang": ["Cu -1.23 0.71 -0.47", "Cu 0.00 -1.42 -0.47", "Cu 1.23 0.71 -0.47", "Cu 0.00 0.00 1.40"], "nearest_slab_atoms_ang": ["Ag 0.00 0.00 -2.61", "Ag 1.45 -2.51 -2.35", "Ag -1.45 2.51 -2.35", "Ag 1.45 2.51 -2.35", "Ag 2.90 0.00 -2.35", "Ag -2.90 0.00 -2.35", "Ag -1.45 -2.51 -2.35"]}}, "lone_adatom": {"binding_against_the_free_atom_eV": {"r²SCAN+rVV10": 2.75, "RPBE": 1.95, "PBEsol": 2.75}, "in_r²SCAN+rVV10": {"each_atom's_nearest_in_the_slab_ang": ["Ag 2.52, Ag 2.52, Ag 2.52"], "heights_over_the_clean_slab's_highest_atom_but_H_ang": [1.85], "largest_move_of_a_slab_atom_but_H_ang": 0.04, "bader_charge_e": 0.05, "atoms'_Hirshfeld_moments_muB": [0.0], "moment_of_the_cell_muB": 0.0, "work_function_eV": 4.3}}, "free_atom's_unpaired_electrons": {"r²SCAN+rVV10": 1.0, "RPBE": 1.0, "PBEsol": 1.0}, "bulk_metal_cohesive_energy_eV": {"r²SCAN+rVV10": 4.14, "RPBE": 3.04, "PBEsol": 4.08}, "clean_slab_in_r²SCAN+rVV10": {"work_function_eV": 4.53}, "other_runs": "Those of the lone adatom, the clean slab and the other references are in this pair's record of two atoms, and each smaller cluster's in its own.", "run_times": ["search for a cluster's structures on the learned potential PET-MAD-S v1.6.0 (68 atoms): 328 s on 8 vCPUs (AMD EPYC).", "search for a cluster's structures on the learned potential PET-OMat-S v1.0.0 (68 atoms): 168 s on 8 vCPUs (AMD EPYC).", "r²SCAN+rVV10 points of a first look at a cluster (first steps chosen on PET-MAD-S v1.6.0, corrected to them), in the DFT code, 8 runs (68 atoms): 79 to 144 s each on 8 vCPUs (AMD EPYC).", "r²SCAN+rVV10 points of a first look at a cluster (first steps chosen on PET-OMat-S v1.0.0, corrected to them), in the DFT code, 6 runs (68 atoms): 71 to 274 s each on 8 vCPUs (AMD EPYC, Intel Xeon).", "r²SCAN+rVV10 points that relax a cluster, with the search for lower states (first steps chosen on PET-OMat-S v1.0.0, corrected to them), in the DFT code, 2 runs (68 atoms): 568 to 860 s each on 16 vCPUs (AMD EPYC, Intel Xeon).", "r²SCAN+rVV10 points that relax a cluster, with the search for lower states (first steps chosen on PET-MAD-S v1.6.0, corrected to them), in the DFT code (68 atoms): 806 s on 16 vCPUs (AMD EPYC).", "RPBE points that relax a cluster, with the search for lower states (first steps chosen on PET-OMat-S v1.0.0, corrected to them), in the DFT code, 2 runs (68 atoms): 451 to 482 s each on 16 vCPUs (Intel Xeon).", "PBEsol points that relax a cluster, with the search for lower states (first steps chosen on PET-OMat-S v1.0.0, corrected to them), in the DFT code, 2 runs (68 atoms): 199 to 278 s each on 16 vCPUs (AMD EPYC).", "r²SCAN+rVV10 single points of a cluster lifted off its slab, with the search for lower states, in the DFT code, 2 runs (4 atoms): 41 to 66 s each on 8 vCPUs (AMD EPYC)."]}